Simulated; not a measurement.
{"material": "Pm-3m ScAl₃(111) on R-3 ZnGeO₃(0001)", "family": "metals on semiconductors and insulators", "design": {"substrate": "ZnGeO3", "film": "ScAl3", "fit": 1}, "method": "One abrupt interface between two stoichiometric slabs in vacuum, at 0 K, with the film strained to the substrate. Indices are on the axes of each space group's standard setting. Each crystal was relaxed beforehand in r²SCAN+rVV10 in VASP. The learned potential PET-MAD ranked its faces and endings, and with D3 chose the arrangement, and but for magnetic metals and some other magnets set the film's thinning and inner displacements and each slab's far face, which DFT holds as they are. r²SCAN+rVV10 in our DFT code (PAW, 480 eV, dipole correction) relaxed up to 6 Å on each side of the interface, and the same atoms of each slab alone, for up to three pairs of endings. The values are those of the pair with the highest work of separation less the cost of its two cuts, which is the potential's less what the bare slabs gain in DFT. Band edges are those of the unstrained bulk crystals in HSE06, plus any spin–orbit shift from r²SCAN in VASP, lined up by the atoms' potentials in each slab's middle, and followed to the interface along any field there.", "check_against_measurements": {"summary": "The barriers were compared with published measurements on 249 pairs, whatever face was measured and with a pair's two barriers related by its measured gap, and were 0.45 eV off for electrons and 0.53 for holes (root mean square), with the largest misses on wide gaps. Their differences between two substrates under one metal beat predicting none, though for electrons only narrowly without the gaps of over 5 eV, but those between two metals on one substrate didn't: they were 0.44 eV off against 0.38, though 70% of those measured at 0.2 eV or more had the right sign. The works were compared with those of 62 pairs, mostly from liquid drops on ceramics or glass and then raised by 28% (the median by which the solid metals' calculated surface energies exceed their liquids' measured surface tensions), and were 0.76 J/m² too high on average, most of all on nitrides, SiC and diamond, and their differences were worse than predicting none (1.04 against 0.54 J/m²). The dipole is unchecked. Where two metals' barriers were calculated to differ by 0.65 eV or more, the measured difference was typically a third of that, so a ranking of metals is the calculation's, and may not hold in real contacts. The 25 electron barriers that were calculated at 0.6 eV or less, with 1.5 eV or more for holes, were 0.5 eV too low on average. About a fifth of the library was added after this comparison: most of its magnets, ordered alloys and semimetals, every crystal of over 24 atoms, and those with Pr, Nd or a noble gas. Eleven electron barriers with those metals, seven of them Cr's, were then 0.77 eV off, or 0.43 without Cr on BN, which was 2.2 eV too low. Three more were stopped unfinished.", "properties": {"electron barrier": {"bar": "missed, with an error in a change of substrate of 0.63 eV, against a bar of 0.40 and 1.31 for predicting no change", "least_change_taken_as_resolved": "0.65 eV"}, "hole barrier": {"bar": "missed, with an error in a change of substrate of 0.80 eV, against a bar of 0.40 and 1.71 for predicting no change", "least_change_taken_as_resolved": "0.8 eV"}}, "failed": {"a barrier's change between two metals on one substrate": "an error of 0.44 eV, against a bar of 0.40 and 0.38 for predicting no change", "work of separation": "an error in a change of 1.04 J/m², against a bar of 0.45 and 0.54 for predicting no change"}}, "known_limit": "Against measurements of liquid metals on crystals with a gap, this method's works of separation did worse than predicting no change. They are those of ideal, clean faces, and can be many times the measured ones, above all on diamond, SiC and nitrides. Our DFT code often warns that a k-mesh, which is shifted off Γ, lacks the crystal's symmetry. For 107 bulk crystals with that warning, the HSE06 gaps were within 0.1 eV of VASP's. Its effect on the slabs is untested.", "warnings": ["Nothing tests how far the two crystals would react in time, or whether this interface could be grown. Other faces, endings or oxygen contents can give very different values."], "substrate": {"formula": "ZnGeO3", "space_group": "R-3", "lattice_lengths_A": [4.965, 4.965, 13.788], "face": "(0001)", "cells_in_the_ending": 1, "outer_planes_before_relaxing": "Zn, O₃ at 0.8 Å, Ge₂ at 1.8 Å, O₃ at 2.9 Å", "on_the_relaxed_bare_face": "each element's outermost atom lies at a depth of 0.0 Å for Zn, 0.3 Å for O and 1.2 Å for Ge", "hse06_gap_eV": 4.46, "r2scan_rvv10_gap_without_spin_orbit_coupling_eV": 3.2, "spin_orbit_coupling_included": true, "bare_ionisation_energy_eV": 7.7, "bare_electron_affinity_eV": 3.24}, "film": {"formula": "ScAl3", "space_group": "Pm-3m", "lattice_lengths_A": [4.079, 4.079, 4.079], "face": "(111)", "cells_in_the_ending": 1, "outer_planes_before_relaxing": "ScAl₃, ScAl₃ at 2.4 Å", "on_the_relaxed_bare_face": "each element's outermost atom lies at a depth of 0.0 Å for Al and 0.2 Å for Sc", "note": "The lattice lengths are the unstrained crystal's, and the bare levels the strained film's.", "bare_work_function_eV": 4.39}, "fit": "3 cells of ScAl₃(111) on 4 of ZnGeO₃(0001), with [11-2] along [1-210], in 85.4 Å² and 220 atoms; the film is strained by −0.6% and −0.6% in the plane and +0.5% along its normal", "values": {"electron_barrier_eV": 0.9, "hole_barrier_eV": 3.56, "work_of_separation_J_per_m2": 1.12, "shortest_distance_across_A": 1.97, "interface_dipole_eV": 0.25}, "standard_errors": {}, "definitions": {"electron_barrier_eV": "The substrate's conduction edge less the Fermi level.", "hole_barrier_eV": "The Fermi level less the substrate's valence edge.", "work_of_separation_J_per_m2": "The energy to part the interface into two relaxed slabs, with the film still strained.", "shortest_distance_across_A": "The shortest distance between an atom of the substrate and one of the film.", "interface_dipole_eV": "How far joining raises the film's levels against the substrate's, from where a common vacuum level puts them."}, "search": ["the learned potential PET-MAD, with D3's dispersion, relaxed 32 placings, and has a work of separation of 1.31 J/m² for this one", "ZnGeO₃ ends, before relaxing and in one cell of its face, in Zn, O₃ at 0.8 Å, Ge₂ at 1.8 Å, O₃ at 2.9 Å", "ScAl₃ ends, before relaxing and in one cell of its face, in ScAl₃, ScAl₃ at 2.4 Å"], "other_endings": [], "bonding": "shortest distance across 1.97 Å (Al–O, the film's atom first); contacts within 1.17 times their covalent radii and 0.7 Å of both atoms' shortest: Al–O 1.2 per nm² at 1.97 Å, Al–Zn 10.5 per nm² at 2.59–2.65 Å, Sc–O 3.5 per nm² at 2.66–2.69 Å, Sc–Zn 3.5 per nm² at 2.72–2.74 Å", "structure": {"cell_A": [[9.931, 0.0, 0.0], [-4.965, 8.6, 0.0], [0.0, 0.0, 43.2]], "symbols": "Zn O O O Ge Ge O O O Zn Zn O O O Ge Ge O O O Zn Zn O O O Ge Ge O O O Zn Zn O O O Ge Ge O O O Zn Zn O O O Ge Ge O O O Zn Zn O O O Ge Ge O O O Zn Zn O O O Ge Ge O O O Zn Zn O O O Ge Ge O O O Zn Zn O O O Ge Ge O O O Zn Zn O O O Ge Ge O O O Zn Zn O O O Ge Ge O O O Zn Zn O O O Ge Ge O O O Zn Zn O O O Ge Ge O O O Zn Zn O O O Ge Ge O O O Zn Zn O O O Ge Ge O O O Zn Zn O O O Ge Ge O O O Zn Sc Al Al Al Sc Al Al Al Sc Al Al Al Sc Al Al Al Sc Al Al Al Sc Al Al Al Sc Al Al Al Sc Al Al Al Sc Al Al Al Sc Al Al Al Sc Al Al Al Sc Al Al Al Sc Al Al Al Sc Al Al Al Sc Al Al Al", "substrate_atoms": 160, "positions_from_the_learned_potential_A": [[2.48, 4.3, 7.44], [1.58, 2.68, 7.72], [4.01, 1.6, 7.72], [1.86, 0.02, 7.72], [-0.0, 2.87, 8.68], [2.48, 1.43, 8.83], [0.87, 1.6, 9.83], [-1.53, 2.75, 9.83], [0.67, 4.25, 9.83], [2.48, 4.3, 10.65], [0.0, 2.87, 11.54], [4.11, 1.25, 12.33], [1.51, 0.12, 12.33], [1.83, 2.93, 12.33], [2.48, 1.43, 13.24], [2.48, 4.3, 13.53], [3.34, 0.19, 14.44], [0.97, 1.31, 14.44], [3.13, 2.8, 14.44], [-0.0, 2.87, 15.22], [2.48, 1.43, 16.15], [-0.86, 4.11, 16.92], [1.51, 2.99, 16.92], [-0.65, 1.5, 16.92], [0.0, 0.0, 17.83], [-0.0, 2.87, 18.13], [-1.62, 3.05, 19.04], [0.97, 4.18, 19.04], [0.65, 1.37, 19.04], [2.48, 1.43, 19.73], [2.52, 4.29, 20.7], [1.61, 2.71, 21.52], [4.01, 1.55, 21.56], [1.81, 0.02, 21.53], [-0.01, 2.85, 22.48], [2.46, 1.42, 22.63], [0.88, 1.62, 23.58], [-1.53, 2.68, 23.62], [0.59, 4.29, 23.7], [9.88, 0.06, 24.22], [0.0, 8.6, 7.44], [-0.91, 6.98, 7.72], [1.53, 5.9, 7.72], [-0.62, 4.32, 7.72], [-2.48, 7.17, 8.68], [-0.0, 5.73, 8.83], [-1.62, 5.9, 9.83], [-4.01, 7.05, 9.83], [-1.82, 8.55, 9.83], [0.0, 8.6, 10.65], [-2.48, 7.17, 11.54], [1.62, 5.55, 12.33], [-0.97, 4.42, 12.33], [-0.65, 7.23, 12.33], [0.0, 5.73, 13.24], [-0.0, 8.6, 13.53], [0.86, 4.49, 14.44], [-1.51, 5.61, 14.44], [0.65, 7.1, 14.44], [-2.48, 7.17, 15.22], [0.0, 5.73, 16.15], [-3.34, 8.41, 16.92], [-0.97, 7.29, 16.92], [-3.13, 5.8, 16.92], [-2.48, 4.3, 17.83], [-2.48, 7.17, 18.13], [-4.11, 7.35, 19.04], [-1.51, 8.48, 19.04], [-1.83, 5.67, 19.04], [0.0, 5.73, 19.74], [-0.03, 8.59, 20.7], [-0.9, 6.98, 21.51], [1.54, 5.83, 21.51], [-0.66, 4.34, 21.54], [-2.49, 7.16, 22.52], [-0.01, 5.73, 22.63], [-1.57, 5.93, 23.64], [-4.05, 7.02, 23.74], [-1.88, 8.57, 23.63], [-2.35, 4.29, 24.24], [-2.48, 4.3, 7.44], [6.54, 2.68, 7.72], [8.98, 1.6, 7.72], [6.82, 0.02, 7.72], [4.96, 2.87, 8.68], [7.45, 1.43, 8.83], [5.83, 1.6, 9.83], [3.43, 2.75, 9.83], [5.63, 4.25, 9.83], [7.45, 4.3, 10.65], [4.97, 2.87, 11.54], [9.07, 1.25, 12.33], [6.47, 0.12, 12.33], [6.8, 2.93, 12.33], [7.45, 1.43, 13.24], [7.45, 4.3, 13.53], [8.31, 0.19, 14.44], [5.94, 1.31, 14.44], [8.1, 2.8, 14.44], [4.97, 2.87, 15.22], [7.45, 1.43, 16.15], [4.11, 4.11, 16.92], [6.47, 2.99, 16.92], [4.32, 1.5, 16.92], [4.97, 0.0, 17.83], [4.97, 2.87, 18.13], [3.34, 3.05, 19.04], [5.94, 4.18, 19.04], [5.62, 1.37, 19.04], [7.45, 1.42, 19.74], [7.43, 4.3, 20.71], [6.54, 2.73, 21.62], [8.95, 1.57, 21.49], [6.77, 0.06, 21.51], [4.94, 2.83, 22.57], [7.43, 1.43, 22.65], [5.86, 1.6, 23.73], [3.41, 2.69, 23.66], [5.58, 4.3, 23.86], [-0.03, 8.53, 24.23], [-4.96, 8.6, 7.44], [4.06, 6.98, 7.72], [6.5, 5.9, 7.72], [4.34, 4.32, 7.72], [2.48, 7.17, 8.68], [4.97, 5.73, 8.83], [3.35, 5.9, 9.83], [0.95, 7.05, 9.83], [3.15, 8.55, 9.83], [4.97, 8.6, 10.65], [2.48, 7.17, 11.54], [6.59, 5.55, 12.33], [3.99, 4.42, 12.33], [4.32, 7.23, 12.33], [4.97, 5.73, 13.24], [4.97, 8.6, 13.53], [5.82, 4.49, 14.44], [3.46, 5.61, 14.44], [5.62, 7.1, 14.44], [2.48, 7.17, 15.22], [4.97, 5.73, 16.15], [1.62, 8.41, 16.92], [3.99, 7.29, 16.92], [1.83, 5.8, 16.92], [2.48, 4.3, 17.83], [2.48, 7.17, 18.13], [0.86, 7.35, 19.04], [3.46, 8.48, 19.04], [3.13, 5.67, 19.04], [4.96, 5.75, 19.76], [9.91, 0.0, 20.7], [4.1, 6.98, 21.54], [6.48, 5.83, 21.61], [4.33, 4.33, 21.65], [2.47, 7.17, 22.47], [4.95, 5.75, 22.72], [3.37, 5.93, 23.65], [0.93, 7.01, 23.57], [3.09, 8.58, 23.6], [2.47, 4.3, 24.19], [9.02, 1.44, 35.67], [6.55, 5.72, 35.76], [6.55, 2.89, 35.76], [-0.93, 4.31, 35.76], [0.75, 4.3, 33.29], [8.19, 2.88, 33.35], [-1.74, 5.73, 33.35], [0.76, 1.44, 33.35], [7.37, 4.3, 30.97], [9.85, 0.01, 30.97], [-0.08, 2.87, 30.97], [7.37, 1.44, 30.96], [9.02, 1.44, 28.63], [6.54, 5.74, 28.61], [6.54, 2.87, 28.61], [-0.9, 4.31, 28.61], [0.69, 4.3, 26.23], [8.16, 2.86, 26.32], [-1.77, 5.75, 26.31], [0.81, 1.41, 26.25], [4.05, 4.3, 35.67], [1.58, 8.58, 35.76], [1.58, 5.76, 35.76], [4.04, 7.17, 35.76], [5.71, 7.17, 33.29], [3.22, 5.75, 33.35], [3.22, 8.6, 33.35], [5.72, 4.3, 33.35], [2.4, 7.17, 30.97], [4.89, 2.87, 30.97], [4.89, 5.74, 30.97], [2.4, 4.3, 30.96], [4.09, 4.3, 28.55], [1.57, 8.6, 28.61], [1.59, 5.72, 28.59], [4.05, 7.18, 28.6], [5.72, 7.15, 26.3], [3.16, 5.83, 26.16], [3.22, 8.56, 26.22], [5.57, 4.31, 25.86], [-0.91, 7.17, 35.67], [1.58, 2.85, 35.76], [1.58, 0.02, 35.76], [4.04, 1.44, 35.76], [5.71, 1.44, 33.29], [3.22, 0.01, 33.35], [3.22, 2.86, 33.35], [0.76, 7.17, 33.35], [2.4, 1.44, 30.97], [-0.08, 5.74, 30.97], [4.89, 0.0, 30.97], [-2.56, 7.17, 30.96], [-0.91, 7.17, 28.63], [1.59, 2.89, 28.6], [1.57, 0.02, 28.61], [4.05, 1.43, 28.61], [5.72, 1.47, 26.3], [3.22, 0.05, 26.19], [3.16, 2.79, 26.18], [0.81, 7.2, 26.26]], "relaxed_positions_A": [[2.48, 4.3, 7.44], [1.58, 2.68, 7.72], [4.01, 1.6, 7.72], [1.86, 0.02, 7.72], [-0.0, 2.87, 8.68], [2.48, 1.43, 8.83], [0.87, 1.6, 9.83], [-1.53, 2.75, 9.83], [0.67, 4.25, 9.83], [2.48, 4.3, 10.65], [0.0, 2.87, 11.54], [4.11, 1.25, 12.33], [1.51, 0.12, 12.33], [1.83, 2.93, 12.33], [2.48, 1.43, 13.24], [2.48, 4.3, 13.53], [3.34, 0.19, 14.44], [0.97, 1.31, 14.44], [3.13, 2.8, 14.44], [0.0, 2.87, 15.22], [2.48, 1.43, 16.15], [-0.86, 4.11, 16.92], [1.51, 2.99, 16.92], [-0.65, 1.5, 16.92], [0.0, 0.0, 17.83], [0.0, 2.87, 18.13], [-1.62, 3.05, 19.04], [0.97, 4.18, 19.04], [0.65, 1.37, 19.04], [2.48, 1.43, 19.78], [2.53, 4.29, 20.76], [1.61, 2.7, 21.51], [4.01, 1.56, 21.54], [1.81, 0.03, 21.51], [-0.01, 2.86, 22.49], [2.46, 1.42, 22.64], [0.87, 1.6, 23.56], [-1.54, 2.69, 23.61], [0.6, 4.29, 23.69], [9.88, 0.06, 24.3], [0.0, 8.6, 7.44], [-0.91, 6.98, 7.72], [1.53, 5.9, 7.72], [-0.62, 4.32, 7.72], [-2.48, 7.17, 8.68], [-0.0, 5.73, 8.83], [-1.62, 5.9, 9.83], [-4.01, 7.05, 9.83], [-1.82, 8.55, 9.83], [0.0, 8.6, 10.65], [-2.48, 7.17, 11.54], [1.62, 5.55, 12.33], [-0.97, 4.42, 12.33], [-0.65, 7.23, 12.33], [0.0, 5.73, 13.24], [0.0, 8.6, 13.53], [0.86, 4.49, 14.44], [-1.51, 5.61, 14.44], [0.65, 7.1, 14.44], [-2.48, 7.17, 15.22], [0.0, 5.73, 16.15], [-3.34, 8.41, 16.92], [-0.97, 7.29, 16.92], [-3.13, 5.8, 16.92], [-2.48, 4.3, 17.83], [-2.48, 7.17, 18.13], [-4.11, 7.35, 19.04], [-1.51, 8.48, 19.04], [-1.83, 5.67, 19.04], [0.01, 5.73, 19.79], [-0.03, 8.59, 20.75], [-0.9, 6.97, 21.49], [1.53, 5.83, 21.49], [-0.66, 4.34, 21.53], [-2.49, 7.17, 22.53], [-0.0, 5.73, 22.65], [-1.58, 5.93, 23.62], [-4.05, 7.03, 23.72], [-1.85, 8.57, 23.59], [-2.31, 4.3, 24.32], [-2.48, 4.3, 7.44], [6.54, 2.68, 7.72], [8.98, 1.6, 7.72], [6.82, 0.02, 7.72], [4.96, 2.87, 8.68], [7.45, 1.43, 8.83], [5.83, 1.6, 9.83], [3.43, 2.75, 9.83], [5.63, 4.25, 9.83], [7.45, 4.3, 10.65], [4.97, 2.87, 11.54], [9.07, 1.25, 12.33], [6.47, 0.12, 12.33], [6.8, 2.93, 12.33], [7.45, 1.43, 13.24], [7.45, 4.3, 13.53], [8.31, 0.19, 14.44], [5.94, 1.31, 14.44], [8.1, 2.8, 14.44], [4.97, 2.87, 15.22], [7.45, 1.43, 16.15], [4.11, 4.11, 16.92], [6.47, 2.99, 16.92], [4.32, 1.5, 16.92], [4.97, 0.0, 17.83], [4.97, 2.87, 18.13], [3.34, 3.05, 19.04], [5.94, 4.18, 19.04], [5.62, 1.37, 19.04], [7.45, 1.42, 19.8], [7.43, 4.29, 20.76], [6.54, 2.73, 21.63], [8.94, 1.58, 21.49], [6.77, 0.07, 21.5], [4.94, 2.83, 22.59], [7.42, 1.43, 22.68], [5.85, 1.59, 23.74], [3.39, 2.71, 23.63], [5.58, 4.3, 23.87], [-0.04, 8.52, 24.3], [-4.96, 8.6, 7.44], [4.06, 6.98, 7.72], [6.5, 5.9, 7.72], [4.34, 4.32, 7.72], [2.48, 7.17, 8.68], [4.97, 5.73, 8.83], [3.35, 5.9, 9.83], [0.95, 7.05, 9.83], [3.15, 8.55, 9.83], [4.97, 8.6, 10.65], [2.48, 7.17, 11.54], [6.59, 5.55, 12.33], [3.99, 4.42, 12.33], [4.32, 7.23, 12.33], [4.97, 5.73, 13.24], [4.97, 8.6, 13.53], [5.82, 4.49, 14.44], [3.46, 5.61, 14.44], [5.62, 7.1, 14.44], [2.48, 7.17, 15.22], [4.97, 5.73, 16.15], [1.62, 8.41, 16.92], [3.99, 7.29, 16.92], [1.83, 5.8, 16.92], [2.48, 4.3, 17.83], [2.48, 7.17, 18.13], [0.86, 7.35, 19.04], [3.46, 8.48, 19.04], [3.13, 5.67, 19.04], [4.97, 5.75, 19.81], [9.91, 0.01, 20.76], [4.1, 6.98, 21.51], [6.48, 5.83, 21.61], [4.35, 4.33, 21.63], [2.47, 7.17, 22.46], [4.95, 5.75, 22.74], [3.34, 5.91, 23.6], [0.93, 7.03, 23.54], [3.11, 8.57, 23.57], [2.47, 4.3, 24.28], [9.02, 1.45, 35.84], [6.55, 5.73, 35.93], [6.55, 2.9, 35.93], [-0.93, 4.32, 35.93], [0.75, 4.31, 33.45], [8.19, 2.89, 33.52], [-1.74, 5.74, 33.52], [0.76, 1.45, 33.52], [7.37, 4.32, 31.13], [9.85, 0.02, 31.14], [-0.08, 2.88, 31.13], [7.37, 1.45, 31.13], [9.02, 1.45, 28.79], [6.54, 5.74, 28.76], [6.54, 2.88, 28.75], [-0.91, 4.31, 28.76], [0.69, 4.3, 26.36], [8.16, 2.86, 26.42], [-1.79, 5.75, 26.43], [0.79, 1.41, 26.36], [4.05, 4.32, 35.84], [1.59, 8.6, 35.93], [1.58, 5.77, 35.93], [4.04, 7.18, 35.93], [5.71, 7.18, 33.45], [3.23, 5.76, 33.52], [3.23, 8.61, 33.52], [5.72, 4.31, 33.52], [2.41, 7.18, 31.13], [4.89, 2.88, 31.14], [4.89, 5.75, 31.13], [2.41, 4.32, 31.13], [4.08, 4.3, 28.73], [1.57, 8.59, 28.76], [1.59, 5.73, 28.75], [4.05, 7.18, 28.75], [5.72, 7.14, 26.41], [3.17, 5.82, 26.3], [3.22, 8.56, 26.34], [5.52, 4.31, 25.84], [-0.91, 7.18, 35.84], [1.59, 2.86, 35.93], [1.58, 0.04, 35.93], [4.04, 1.45, 35.93], [5.71, 1.45, 33.45], [3.23, 0.02, 33.52], [3.23, 2.87, 33.52], [0.76, 7.18, 33.52], [2.41, 1.45, 31.13], [-0.08, 5.75, 31.14], [4.89, 0.01, 31.13], [-2.56, 7.18, 31.13], [-0.92, 7.16, 28.8], [1.6, 2.89, 28.74], [1.58, 0.02, 28.76], [4.05, 1.44, 28.75], [5.71, 1.48, 26.39], [3.22, 0.05, 26.33], [3.16, 2.8, 26.31], [0.79, 7.21, 26.38]], "largest_force_eV_per_A": 0.079}, "run_times": ["structure search with the learned potential PET-MAD and D3 (220 atoms): 852 s on 16 vCPUs (AMD EPYC).", "r²SCAN+rVV10 potentials and edges of a bulk crystal in our DFT code (10 atoms): 5 s on 16 vCPUs (AMD EPYC).", "HSE06 band edges of a bulk crystal in our DFT code (10 atoms): 26 s on 16 vCPUs (Intel Xeon).", "r²SCAN+rVV10 relaxation of a slab in our DFT code, 3 runs (60 to 220 atoms): 44 to 895 s each on 16 vCPUs (AMD EPYC).", "r²SCAN+rVV10 single point of a slab in our DFT code (220 atoms): 189 s on 60 vCPUs (AMD EPYC).", "r²SCAN+rVV10 single point of a slab in our DFT code, 2 runs (60 to 160 atoms): 22 to 209 s each on 16 vCPUs (AMD EPYC, Intel Xeon)."]}